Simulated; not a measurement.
{"film": "amorphous Ga–Zn oxide (Ga:Zn = 2:1)", "defect": "an oxygen vacancy", "series": "Oxygen vacancies in amorphous Ga–Zn oxide (Ga:Zn = 2:1), from site to site", "method": "Plane-wave PAW DFT in our DFT code, at the one k-point (¼, ¼, ¼) and at the film's own fixed lattice. r²SCAN found the structures, with the middle of a smooth cutoff at 330 eV in the searches and then at 540 eV. HSE06, DD-PBE0 and HISS are single points at those structures, at 510 eV. DD-PBE0 has 1/ε∞ = 0.313 of exact exchange, by the film's calculated ε∞, and HISS is a double range-separated hybrid. An even number of electrons was relaxed without spin, and then tested for a lower magnetic state in r²SCAN, but in the hybrids only at saddles with a narrow gap. \"HSE06, relaxed\" is no single point, but has each structure converged again in HSE06. At each charge DFT relaxed starting structures about the site, and for a full shell that stayed there a learned potential proposed more. The lowest form at the site was taken, which needn't be the lowest in the cell. Where hops were searched, it then settled, step by step, into any lower minimum that it reaches with its electrons kept, either over less than 0.2 eV or, if that minimum is no hop away, by a way no higher than its lowest hop. Values are for the settled form unless they say otherwise. A vacancy lies at that O site of the perfect film which is left over when all O are matched to those by the least movement, so it can move while trapped electrons stay on some of the same metals. An ionised one often settles at another site, and its main level then includes that move. Annealing, which wasn't done, would let an ionised one find lower sites and the glass close up further about it, and so raise its levels. A hop moves an O or H by over 1.5 Å to another site, or changes what an H is bonded to. It keeps any trapped electrons at every minimum and saddle on its way, and in r²SCAN has a barrier back of at least 0.15 eV. Its barrier is r²SCAN's highest saddle over the start, with no zero-point energy or correction for images. Where it has several, those within 0.1 eV of that one were tested too, and some lower ones, as where its prefactor is large. Its rate adds the waiting time over any of them that lengthens the wait by a quarter or more in some method. An untested one may still be the slowest. A rate is along that one way, and counts no time in any minimum but the start. A hop's end may fall further. A single hop may be undone, so these aren't the activation energies of diffusion. Climbing-image nudged elastic bands (NEBs) ran towards the likeliest neighbouring minima. A saddle was sought at each hump, and any that converged was relaxed down both sides, until saddles, or NEBs with no hump, joined the two ends, or a few rounds had run. The lowest hops found are given, with each sort of end in turn. Rates are from harmonic transition-state theory with quantum modes and no thermal expansion, times Skodje and Truhlar's tunnelling factor for a parabolic barrier. A prefactor is one saddle's rate divided by exp(−barrier/kT), so it includes the zero-point energy, which the barrier leaves out. Every method's rate has r²SCAN's prefactor, in which any other mode within 15 cm⁻¹ of zero counts as 15. The modes are the whole cell's, at the lower cutoff. Structures and charges are r²SCAN's. In, Ga and Zn count as bonded to O within 2.65, 2.35 and 2.5 Å, and to H within 2.45, 2.2 and 2.25. A bond to O is broken or made if it passes that by 0.15 Å on both sides. Coordinates are in Å from the O, the vacant site, the H or the middle of two H.", "film's_making": "The film is modelled by 8 cubic, periodic and stoichiometric cells of 168 atoms, with no surface and no hydrogen of their own. A learned potential cooled each from a melt, at 10 K/ps from 1,900 to 700 K, at no pressure. r²SCAN relaxed the cells to zero pressure, though a cube keeps a shear stress of about 1 GPa, and aged them: it put a vacancy (neutral, and +2) or a proton at each O, or a hydride beside each metal atom, relaxed, undid that and relaxed again, and kept any form that was over 0.04 eV lower with no O–O or metal–metal bond. A wider search can still find lower ones. A sputtered or ALD film isn't made so, and its structure may differ.", "known_errors": "At 34 sites r²SCAN's search was repeated with twice the effort and another seed. Of their 50 lowest barriers, 37 stayed within 0.05 eV. The rest moved by a median of 24%, and three several-fold, mostly as the defect began in another form. At the full cutoff and with opposite finite differences, 12 hops' r²SCAN prefactors moved by 0.08 of a decade (root mean square; 20%), but the harmonic approximation itself wasn't tested. Converged again in cells eight times as large, in r²SCAN at the lower cutoff, 61 barriers moved by 0.10 eV (root mean square; 12% of their mean), and most where the defect rearranges the film widely. Nine more had saddles whose filled level lay over r²SCAN's conduction edge or within 0.3 eV of it, and at least four of those ionised. Even with their electrons kept at the defect, the nine fell by 25% on average (17% in HSE06 at those structures), and two by over 75%. At the same structures, 31 r²SCAN barriers differed in VASP by 0.05 eV (root mean square; 6%). Against the RPA at the same structures, 36 barriers of defects with H were on average 12% lower in r²SCAN, and 7 to 8% in HSE06 and DD-PBE0, while HISS's scattered by 12%. For 24 of bare vacancies, the root mean square difference was 5% in HSE06 and DD-PBE0, 10% in r²SCAN and 14% in HISS. ", "lab_check": "We found no measured barrier or rate that is known to be this defect's, so these values are unchecked. Models of films' anneals and transistors' drift that were built on like calculations have missed their tests against measurements.", "cell": {"atoms": "Ga48 Zn24 O96", "side_Å": 12.77, "film's_density_g/cm³": 5.08}, "site": "cell 2, site 156 (Ga3), an O that was chosen at random, apart from its cell's others", "charges": [{"charge": "+2", "start": {"vacant_O_site_in_the_perfect_film": {"its_metals_(and_how_many_O_each_has)": "Ga at 1.86 Å (4 O), Ga at 1.92 Å (5 O), Ga at 2.02 Å (5 O)", "Bader_charge_e": -1.31, "electron's_potential_energy_over_the_mean_at_O_eV": 0.11}}, "search": "14 relaxations at neighbouring places, 21 NEBs and 23 saddles", "hops": [{"hop": "the vacancy moves", "saddles_on_the_way": 1, "film's_change": {"furthest_move": "O by 1.56 Å", "move_over_0.5_Å": "3 O and 1 Zn", "bonds_broken": "4 Ga–O", "bonds_made": "1 Ga–O and 1 Zn–O"}, "saddle": {"its_unstable_mode_moves_most": "O", "moving_O's_metals": "Ga at 1.83 Å (4 O), Ga at 1.85 Å (4 O), Ga at 2.32 Å (5 O)", "atoms_within_3.5_Å_of_the_moving_O_xyz": "O 0.00 0.00 0.00; Ga 1.32 0.01 -1.26; Ga -1.71 0.70 0.00; Ga 1.55 0.68 1.59; O -2.31 -0.98 0.91; O 2.44 1.09 -0.21; O 0.07 0.34 2.68; Ga -1.38 -2.60 0.34; Ga -1.21 -0.94 2.58; O -2.11 1.58 -1.55; O 2.25 -1.63 -1.37; O 1.24 0.81 -2.88; O 2.67 -0.73 1.69; O -2.47 1.74 1.35; O -0.59 -2.60 2.04", "imaginary_wavenumber_cm⁻¹": 101}, "end": {"metals_about_the_emptied_site": "Ga3"}, "end_over_the_start_eV": {"r²SCAN": 0.51, "HSE06": 0.49, "DD-PBE0": 0.45, "HISS": 0.4, "HSE06, relaxed": 0.48}, "barrier_eV": {"r²SCAN": 0.68, "HSE06": 0.72, "DD-PBE0": 0.74, "HISS": 0.79, "HSE06, relaxed": 0.72}, "barrier's_range_across_methods": {"eV": 0.11, "percent_of_their_mean": 15}, "zero-point_change_eV": -0.02, "rates": {"100 °C": {"prefactor_THz": 19.0, "log10_of_the_rate_per_second": {"r²SCAN": 4.0, "HSE06": 3.6, "DD-PBE0": 3.3, "HISS": 2.6, "HSE06, relaxed": 3.5}, "range_in_decades": 1.5}, "250 °C": {"prefactor_THz": 19.0, "log10_of_the_rate_per_second": {"r²SCAN": 6.7, "HSE06": 6.3, "DD-PBE0": 6.2, "HISS": 5.6, "HSE06, relaxed": 6.3}, "range_in_decades": 1.1}, "400 °C": {"prefactor_THz": 18.0, "log10_of_the_rate_per_second": {"r²SCAN": 8.1, "HSE06": 7.9, "DD-PBE0": 7.7, "HISS": 7.3, "HSE06, relaxed": 7.9}, "range_in_decades": 0.8}}}, {"hop": "the vacancy moves", "saddles_on_the_way": 2, "at_the_highest": "a rearrangement on the way", "film's_change": {"furthest_move": "O by 2.00 Å", "move_over_0.5_Å": "8 O, 5 Ga and 1 Zn", "bonds_broken": "5 Ga–O", "bonds_made": "7 Ga–O and 2 Zn–O"}, "saddle": {"its_unstable_mode_moves_most": "O", "moving_O's_metals": "Ga at 1.80 Å (4 O), Ga at 1.83 Å (4 O)", "atoms_within_3.5_Å_of_the_moving_O_xyz": "O 0.00 0.00 0.00; Ga 0.44 -0.53 1.67; Ga 0.05 -1.39 -1.19; O 1.01 -0.38 -2.40; Ga 1.93 1.08 -1.61; O -1.67 -2.04 -0.83; O 1.60 -1.90 1.46; O 0.63 2.40 -1.54; Zn -0.52 2.95 0.05; Ga -2.93 -0.72 -0.27; O 1.36 0.81 2.59; O -1.04 -1.12 2.63; O -1.11 2.20 1.86; O 1.12 -2.93 -1.46", "imaginary_wavenumber_cm⁻¹": 99}, "end": {"metals_about_the_emptied_site": "Ga3"}, "end_over_the_start_eV": {"r²SCAN": 0.17, "HSE06": 0.24, "DD-PBE0": 0.24, "HISS": 0.3, "HSE06, relaxed": 0.23}, "barrier_eV": {"r²SCAN": 0.82, "HSE06": 0.91, "DD-PBE0": 0.94, "HISS": 1.04, "HSE06, relaxed": 0.92}, "barrier's_range_across_methods": {"eV": 0.22, "percent_of_their_mean": 24}, "zero-point_change_eV": -0.03, "rates": {"100 °C": {"prefactor_THz": 25.0, "log10_of_the_rate_per_second": {"r²SCAN": 2.3, "HSE06": 1.1, "DD-PBE0": 0.7, "HISS": -0.7, "HSE06, relaxed": 1.0}, "range_in_decades": 3.0}, "250 °C": {"prefactor_THz": 23.0, "log10_of_the_rate_per_second": {"r²SCAN": 5.4, "HSE06": 4.6, "DD-PBE0": 4.3, "HISS": 3.3, "HSE06, relaxed": 4.5}, "range_in_decades": 2.1}, "400 °C": {"prefactor_THz": 22.0, "log10_of_the_rate_per_second": {"r²SCAN": 7.2, "HSE06": 6.5, "DD-PBE0": 6.3, "HISS": 5.5, "HSE06, relaxed": 6.5}, "range_in_decades": 1.7}}}, {"hop": "the vacancy moves", "saddles_on_the_way": 1, "at_the_highest": "a rearrangement on the way", "film's_change": {"furthest_move": "O by 1.64 Å", "move_over_0.5_Å": "5 O, 3 Ga and 2 Zn", "bonds_broken": "2 Ga–O and 3 Zn–O", "bonds_made": "4 Ga–O and 1 Zn–O"}, "saddle": {"its_unstable_mode_moves_most": "O", "moving_O's_metals": "Ga at 1.86 Å (4 O), Ga at 1.98 Å (5 O), Zn at 2.11 Å (5 O)", "atoms_within_3.5_Å_of_the_moving_O_xyz": "O 0.00 0.00 0.00; Ga -1.40 0.52 1.11; Ga 1.32 -1.42 0.38; Zn 0.45 1.76 -1.07; Ga -1.85 -1.58 -1.12; O -0.02 -2.25 1.46; O -2.70 -0.36 0.05; O 2.01 -1.28 -1.51; O 2.40 -0.34 1.50; O -1.45 1.91 -1.61; O 2.00 2.22 0.13; Ga 2.13 1.42 1.82; O -1.57 -0.30 2.76; O -1.86 2.31 1.18; O 1.57 1.30 -2.63; O -0.51 -2.90 -1.64", "imaginary_wavenumber_cm⁻¹": 81}, "end": {"metals_about_the_emptied_site": "Ga2Zn"}, "end_over_the_start_eV": {"r²SCAN": 0.67, "HSE06": 0.7, "DD-PBE0": 0.69, "HISS": 0.72, "HSE06, relaxed": 0.7}, "barrier_eV": {"r²SCAN": 0.83, "HSE06": 0.88, "DD-PBE0": 0.89, "HISS": 0.94, "HSE06, relaxed": 0.88}, "barrier's_range_across_methods": {"eV": 0.11, "percent_of_their_mean": 12}, "zero-point_change_eV": -0.01, "rates": {"100 °C": {"prefactor_THz": 7.8, "log10_of_the_rate_per_second": {"r²SCAN": 1.6, "HSE06": 1.0, "DD-PBE0": 0.8, "HISS": 0.2, "HSE06, relaxed": 1.0}, "range_in_decades": 1.5}, "250 °C": {"prefactor_THz": 7.7, "log10_of_the_rate_per_second": {"r²SCAN": 4.9, "HSE06": 4.4, "DD-PBE0": 4.3, "HISS": 3.8, "HSE06, relaxed": 4.4}, "range_in_decades": 1.0}, "400 °C": {"prefactor_THz": 7.7, "log10_of_the_rate_per_second": {"r²SCAN": 6.7, "HSE06": 6.3, "DD-PBE0": 6.2, "HISS": 5.8, "HSE06, relaxed": 6.3}, "range_in_decades": 0.8}}}]}, {"charge": "0", "start": {"vacant_O_site_in_the_perfect_film": {"its_metals_(and_how_many_O_each_has)": "Ga at 1.86 Å (4 O), Ga at 1.92 Å (5 O), Ga at 2.02 Å (5 O)", "Bader_charge_e": -1.31, "electron's_potential_energy_over_the_mean_at_O_eV": 0.11}, "trapped_electrons": {"of_the_highest_filled_level": "Ga with 3 O has 23% (and gains 0.73 e), Ga with 3 O has 16% (and gains 0.46 e)", "closest_of_those_metals": "Ga–Ga at 2.64 Å, against 3.27 in the perfect film"}}, "search": "15 relaxations at neighbouring places, 12 NEBs and 14 saddles", "ionising": "It can give electrons to the conduction band. In r²SCAN the lowest such way found has its top 0.48 eV over the start. That is only an upper bound, and has no rate, since the band lies well over its true edge at this k-point.", "hops": "None with a converged saddle and its electrons trapped all the way was found within about 3.5 eV, which doesn't show that there is none."}], "note_on_the_runs": "A run of rough relaxations has up to four, with the time of all and the steps of the longest.", "run_times": ["rough r²SCAN relaxations of a search, in our DFT code, 8 runs (167 atoms): 317 to 2,189 s each on 4 vCPUs (AMD EPYC, Intel Xeon).", "rough r²SCAN bands, with their saddles and descents, in our DFT code, 33 runs (167 atoms): 185 to 2,633 s each on 4 vCPUs (AMD EPYC, Intel Xeon).", "r²SCAN saddle search and single point, in our DFT code, 4 runs (167 atoms): 221 to 612 s each on 8 vCPUs (AMD EPYC, Intel Xeon).", "single points in HSE06, DD-PBE0, HISS, with the search for lower states, in our DFT code, 6 runs (167 atoms): 39 to 55 s each on one H100.", "HSE06 saddle search and single point, in our DFT code, 3 runs (167 atoms): 24 to 25 s each on one H100.", "r²SCAN relaxation and single point, in our DFT code, 3 runs (167 atoms): 383 to 548 s each on 8 vCPUs (Intel Xeon).", "HSE06 relaxation and single point, in our DFT code, 3 runs (167 atoms): 21 to 25 s each on one H100.", "the whole cell's rough r²SCAN force constants, by finite differences, in our DFT code, 5 runs (167 atoms): 161 to 209 s each on one H100.", "single points in r²SCAN, HSE06, DD-PBE0, HISS, with the search for lower states, in our DFT code, 2 runs (167 atoms): 45 to 47 s each on one H100."]}